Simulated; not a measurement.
{"formula": "Li4Ra3P4", "space_group": "Immm", "property": "band gap", "method": {"name": "HSE06, without phonons or spin–orbit coupling, but for the values that name the coupling", "program": "dft", "known_error": "In our tests on 150 semiconductors to which it gave 1 to 4 eV, HSE06 missed the measured gap by 0.3 eV on average, and was up to about 1 eV too narrow in ionic ones."}, "notes": ["HSE06's band edges were sought on its k-mesh, at points where the ground state's bands lie at or near their edges, and where its own levels pointed to a narrower gap. So a place that symmetry doesn't fix is usually taken from those bands, and is only rough.", "The change that spin–orbit coupling makes to the gap is from HSE06 made self-consistent with it.", "Coordinates of k are in the reciprocal axes of the conventional cell.", "The remaining notes are on the crystal's structure and ground state.", "Nearly all the compounds of Ra from which the hull is built are copies of like elements' compounds, so a missing competing phase is likelier than usual."], "values": {"band_gap_eV": 1.05, "gap_type": "direct", "valence_top_at": "near k = (0, 0.49, 0.05)", "conduction_bottom_at": "near k = (0, 0.49, 0.05)", "least_direct_gap_eV": 1.05, "band_gap_with_spin_orbit_eV": 1.04, "least_direct_gap_with_spin_orbit_eV": 1.04}, "structure": {"cell": {"a": 4.669, "b": 7.126, "c": 16.146}, "sites": [["Li", "8l", 0, 0.3076, 0.3143], ["Ra", "2a", 0, 0, 0], ["Ra", "4j", 0.5, 0, 0.3709], ["P", "4h", 0, 0.1588, 0.5], ["P", "4i", 0, 0, 0.2128]], "relaxed_in": "r²SCAN", "starting_structure": "a guess, made by putting other elements into another crystal's structure, with its cell estimated from like compounds, by learned potentials and a fit to DFT's volumes"}, "ground_state": {"method": "r²SCAN", "program": "dft", "energy_above_hull_meV_per_atom": 16, "band_gap_eV": 0.66, "band_gap_with_spin_orbit_eV": 0.66, "magnetic_order": "none"}, "run_times": {"this_property": ["HSE06 single point with band energies, 2 runs (11 atoms): 6 s (15 k-points, bands at 2 k-points) and 35 s (72 k-points, bands at 3 k-points) on 16 vCPUs.", "HSE06+SOC single point with band energies (11 atoms, 15 k-points, bands at 2 k-points): 6.4 min on 32 vCPUs (Intel Xeon).", "Together these used 3.6 vCPU-hours."]}}